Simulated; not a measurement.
{"formula": "Sc3(SeO3)4F", "space_group": "P6_3", "property": "elastic stiffness", "method": {"name": "r²SCAN, from the stresses under strains of about 1% with the atoms relaxed, at 0 K", "program": "dft", "known_error": "In our tests of r²SCAN on semiconductors and insulators without moments, the bulk modulus was typically 6% from the measured one (167 crystals), and the shear modulus 4%, mostly too high (57)."}, "notes": ["The constants are the independent ones, in Voigt's notation, with x along a and y in the plane of a and b.", "The first three moduli are a polycrystal's, as Hill's means of Reuss's and Voigt's bounds, and they give the sound speeds and the Debye temperature. The hydrostatic bulk modulus is a single crystal's, in the limit of zero pressure. The minimum conductivity is Cahill's estimate of what vibrations alone would carry in the same solid fully disordered, at high temperature, and isn't the crystal's.", "An elastically stable crystal can still have unstable vibrations.", "The remaining notes are on the crystal's structure and ground state.", "The gap in r²SCAN is typically 20 to 30% too narrow, by our tests."], "structure": {"cell": {"a": 9.66, "c": 6.783}, "sites": [["Sc", "6c", 0.0685, 0.5287, 0], ["Se", "2b", "1/3", "2/3", 0.599], ["Se", "6c", 0.1402, 0.3003, 0.2828], ["O", "6c", 0.0767, 0.719, 0.4577], ["O", "6c", 0.0984, 0.4551, 0.2926], ["O", "6c", 0.1107, 0.7553, 0.0685], ["O", "6c", 0.1544, 0.5378, 0.7103], ["F", "2b", "1/3", "2/3", 0.0327]], "relaxed_in": "r²SCAN", "starting_structure": "a guess, made by putting other elements into another crystal's structure, and relaxing or resizing it with learned potentials"}, "values": {"bulk_modulus_GPa": 56.3, "shear_modulus_GPa": 34.8, "young_modulus_GPa": 86.6, "poisson_ratio": 0.24, "elastically_stable": true, "elastic_constants_GPa": {"C11": 97.5, "C12": 40.8, "C13": 25.1, "C33": 131, "C44": 35.6}, "density_g_per_cm3": 4.01, "hydrostatic_bulk_modulus_GPa": 56.2, "bulk_modulus_bounds_GPa": [56.2, 56.4], "shear_modulus_bounds_GPa": [34.1, 35.6], "universal_anisotropy_index": 0.22, "bulk_over_shear_modulus": 1.62, "young_moduli_along_x_y_z_GPa": [78.7, 78.7, 121], "linear_compressibilities_along_x_y_z_per_TPa": [6.28, 6.28, 5.25], "longitudinal_sound_speed_km_per_s": 5.06, "transverse_sound_speed_km_per_s": 2.95, "mean_sound_speed_km_per_s": 3.27, "debye_temperature_K": 407, "minimum_lattice_thermal_conductivity_W_per_m_K": 1.1}, "ground_state": {"method": "r²SCAN", "program": "dft", "energy_above_hull_meV_per_atom": 1, "magnetic_order": "none"}, "run_times": {"this_property": ["r²SCAN relaxation in a fixed cell for the elastic constants, 5 runs (40 atoms, 45 k-points): from 35 s (3 steps) to 3.1 min (6 steps) on 16 vCPUs (Intel Xeon), summing to 7.4 min."]}}